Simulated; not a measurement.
{"property": "how strain changes a point defect's energies", "host": "bixbyite Sc2O3", "formula": "Sc2O3", "defect": "Mg on a site of Sc paired with an interstitial H", "symbol": "Mg_Sc–H_i", "method": "Plane-wave PAW DFT, in a supercell of 160 sites with one k-point away from Γ, Gaussian smearing of 0.01 eV and no symmetry, at 0 K and without vibrations, dispersion or spin–orbit coupling. Each charge starts from its own lowest site, structure and spin, which a search of many sites, rebonded shapes and random moves had found in r²SCAN and HSE06, without strain and with an older build. HSE06 relaxed the atoms to 0.005 eV/Å without strain, and to 0.01 at each strain of the series. DD-r²SCAN and r²SCAN each moved the atoms again, without strain. Each method has its own lattice and elastic constants, and its cutoff's middle is 510 eV in HSE06, 570 eV in DD-r²SCAN and 570 eV in r²SCAN. DD-r²SCAN is a dielectric-dependent global hybrid on r²SCAN, whose 23.5% of exact exchange is the inverse of r²SCAN's optical permittivity. Each relaxed cell was searched for lower electronic states. A strained one starts from the unstrained structure and magnetic order, so another form may come lower under strain. Dipoles come from the stress less the perfect supercell's, averaged over the defect's own symmetry. Charged formation energies have Kumagai and Oba's correction, with r²SCAN's static permittivity and its slope in the strain. Their dipoles take the band edge's own slope, in place of the program's estimated offset.", "known_error": "Against measurements, and as a share of their mean size, HSE06 missed the volumes of 12 dopants in Si, Ge, GaAs and diamond by 20% on average, the pressure shifts of 16 levels in Si, Ge, GaAs and InP by 19%, and the traceless dipoles of 6 defects in Si and diamond by 26%, with every clear sign right. Most of those levels' shifts are largely the band's own. No other host was checked, and so no oxide or nitride.", "definitions": "Strain and stress are positive in tension. The conventional cell's a lies along x and its b in the plane of x and y, and tensors are listed as xx, yy, zz, yz, xz and xy. The elastic dipole is minus the formation energy's slope in the strain, with the atoms' chemical potentials fixed. The relaxation volume is that energy's slope in the pressure, where 1 Å³ is 6.24 meV/GPa. It's the crystal's change of volume at a fixed number of sites. An atom's listed neighbours are only its nearest, and may leave out bonds that are over about a tenth longer. A charged defect's values depend on where its electrons go, and have the Fermi level tied to the valence band's top unless they name the conduction band. Where a strain splits either edge, dipoles and slopes take its mean, while the series takes the highest valence state and the lowest conduction one. Under biaxial strain the crystal is a film on the named plane with a free face, and under uniaxial stress a bar along the named direction with free sides, both by linear elasticity. Slopes are for the printed orientation under each equivalent plane or direction. The series takes at each sign the one that lowers the energy most, as if the defect could turn. Each charge is oriented and turned by itself, so the difference of two charges' printed slopes needn't be a level's. The values hold only for the printed form and its copies under the host's symmetry. Any form on an unlike site or along an unlike bond wasn't strained, though it can lie close in energy and have slopes of the other sign.", "notes": ["At the charge -2: In the search this pair lay above its separated parts at every Fermi level, so it isn't bound, and would last only while they can't move.", "By the search it can also take the charge +1, at which it wasn't strained."], "host_crystal": {"space_group": "Ia-3", "a_b_c_Å": {"HSE06": [9.825, 9.825, 9.825], "DD-r²SCAN": [9.799, 9.799, 9.799], "r²SCAN": [9.834, 9.834, 9.834]}, "volume_per_atom_Å3": {"HSE06": 11.85, "DD-r²SCAN": 11.76, "r²SCAN": 11.89}, "bulk_modulus_GPa": {"HSE06": 182, "DD-r²SCAN": 192, "r²SCAN": 182}, "elastic_constants_in_HSE06_GPa": {"C11": 292, "C12": 128, "C44": 95}, "band_gap_eV": {"HSE06": 5.71, "DD-r²SCAN": 6.73, "r²SCAN": 4.44}, "gap_under_pressure_meV_per_GPa": {"HSE06": 8.1, "DD-r²SCAN": 8.1, "r²SCAN": 8.3}, "dipole_to_add_per_unit_charge_for_the_conduction_band_in_HSE06_eV": [1.5, 1.5, 1.5, 0.0, 0.0, 0.0]}, "states": [{"charge": 0, "net_spin_μB": 0, "structure_in_HSE06": {"point_group_within_0.1_Å": "1", "in_words": "One Mg has 1 H at 2.03 Å and 6 O at 2.05 to 2.21 Å, and lies 0.20 Å from a site of Sc, which in the perfect crystal has 6 neighbours at a mean 2.12 Å. One H lies between the sites, with 1 O at 1.00 Å.", "nearest_atoms_Å": ["H 0.11 -0.10 1.00", "Mg -0.12 0.10 -1.00", "O 0.84 -0.76 0.79", "O -1.07 0.95 0.73", "O -1.26 1.48 -2.01", "O 1.09 -1.32 -1.96", "O -1.64 -1.24 -1.56", "O 1.47 1.39 -1.56"]}, "Bader_charges_and_volumes_in_HSE06": "Mg +1.75 e and 4.8 Å³; H +0.61 e and 1.3 Å³; the perfect host's O -1.43 e and 14.1 Å³; the perfect host's Sc +2.14 e and 8.4 Å³", "elastic_dipole_eV": {"HSE06": [-1.5, -0.8, 2.5, -0.5, 0.5, 1.6], "DD-r²SCAN": [-1.9, -1.2, 2.1, -0.5, 0.6, 1.6], "r²SCAN": [-1.6, -0.9, 2.1, -0.5, 0.5, 1.5]}, "relaxation_volume_Å3": {"HSE06": 0.0, "DD-r²SCAN": -0.3, "r²SCAN": -0.1}, "slopes_of_the_formation_energy": {"meV_per_%_of_biaxial_strain": {"(0 0 1)": {"HSE06": 45, "DD-r²SCAN": 49, "r²SCAN": 45}, "(0 1 0)": {"HSE06": -17, "DD-r²SCAN": -12, "r²SCAN": -14}, "(1 0 0)": {"HSE06": -30, "DD-r²SCAN": -26, "r²SCAN": -26}}, "meV_per_%_of_strain_under_uniaxial_stress": {"[1 1 0]": {"HSE06": -2, "DD-r²SCAN": -1, "r²SCAN": -2}, "[1 -1 0]": {"HSE06": 36, "DD-r²SCAN": 39, "r²SCAN": 36}, "[1 0 -1]": {"HSE06": 0, "DD-r²SCAN": 3, "r²SCAN": 2}, "[1 0 1]": {"HSE06": -13, "DD-r²SCAN": -13, "r²SCAN": -12}, "[0 1 -1]": {"HSE06": -17, "DD-r²SCAN": -17, "r²SCAN": -16}, "[0 1 1]": {"HSE06": -5, "DD-r²SCAN": -3, "r²SCAN": -4}}}}, {"charge": -2, "net_spin_μB": 0, "structure_in_HSE06": {"point_group_within_0.1_Å": "1", "in_words": "One Mg has 6 O at 2.03 to 2.17 Å, and lies on a site of Sc, which in the perfect crystal has 6 neighbours at a mean 2.12 Å. One H lies between the sites, with 4 Sc at 2.09 to 2.23 Å and 6 O at 2.33 to 2.42 Å.", "nearest_atoms_Å": ["Mg -1.78 0.70 -0.70", "H 1.78 -0.70 0.70", "O -0.51 -0.18 0.61", "Sc 3.05 -2.05 1.67", "Sc 0.77 0.57 2.03", "O -3.15 1.65 -1.99", "Sc 0.40 -1.65 -0.58", "O -0.78 -0.61 -2.07", "O -2.73 2.00 0.72", "O -0.45 2.10 -1.66", "O -3.10 -0.72 0.27", "Sc 3.06 0.59 -0.59", "O 1.85 -2.98 0.18", "O 2.29 -0.62 2.98", "O 1.88 -0.72 -1.71", "O 4.20 -0.61 0.72", "O 1.76 1.72 0.61"]}, "Bader_charges_and_volumes_in_HSE06": "Mg +1.76 e and 4.8 Å³; H -0.62 e and 6.9 Å³", "elastic_dipole_eV": {"HSE06": [4.2, 3.5, 3.9, 1.4, 0.9, 0.0], "DD-r²SCAN": [4.0, 3.2, 3.6, 1.4, 1.0, 0.1], "r²SCAN": [3.7, 3.1, 3.4, 1.3, 0.9, -0.1]}, "relaxation_volume_Å3": {"HSE06": 3.4, "DD-r²SCAN": 3.0, "r²SCAN": 3.0}, "relaxation_volume_with_the_Fermi_level_at_the_conduction_band_Å3": {"HSE06": 0.8, "DD-r²SCAN": 0.4, "r²SCAN": 0.3}, "slopes_of_the_formation_energy": {"meV_per_%_of_biaxial_strain": {"(0 0 1)": {"HSE06": -43, "DD-r²SCAN": -40, "r²SCAN": -37}, "(0 1 0)": {"HSE06": -50, "DD-r²SCAN": -47, "r²SCAN": -44}, "(1 0 0)": {"HSE06": -37, "DD-r²SCAN": -33, "r²SCAN": -31}}, "meV_per_%_of_strain_under_uniaxial_stress": {"[1 1 0], [1 -1 0]": {"HSE06": -16, "DD-r²SCAN": -15, "r²SCAN": -14}, "[1 0 -1]": {"HSE06": -8, "DD-r²SCAN": -6, "r²SCAN": -6}, "[1 0 1], [0 1 1]": {"HSE06": -30, "DD-r²SCAN": -30, "r²SCAN": -28}, "[0 1 -1]": {"HSE06": 3, "DD-r²SCAN": 5, "r²SCAN": 4}}}}], "levels": [{"transition": "(0/-2)", "notes": ["These charges' lowest forms are different centres, on unlike sites. So this level and its shifts hold only if the defect can move from one to the other."], "above_the_valence_band_eV": {"HSE06": 4.17, "DD-r²SCAN": 4.71, "r²SCAN": 3.32}, "growth_of_its_distance_from_the_valence_band_meV_per_GPa": {"HSE06": 10, "DD-r²SCAN": 10, "r²SCAN": 10}, "growth_of_its_distance_from_the_conduction_band_meV_per_GPa": {"HSE06": -2, "DD-r²SCAN": -2, "r²SCAN": -1}}], "agreement_of_the_methods": "Each of the defect's volumes and slopes has 3 methods. Of the 15 that aren't close to zero, they agree on every sign, and their range is a median 12% of the largest size. They agree on the order of the charges' volumes.", "series_in_HSE06": {"hydrostatic_pressure": {"volume_change_%": [-1.5, 0.0, 1.5], "pressure_GPa": [2.83, 0.0, -2.64], "band_gap_eV": [5.734, 5.712, 5.69], "charge_0": {"change_in_formation_energy_meV": [-2, 0, -3], "mean_distance_from_Mg_to_its_1_nearest_H_Å": [2.014, 2.031, 2.045], "mean_distance_from_H_to_its_1_nearest_O_Å": [1.006, 1.003, 1.001]}, "charge_-2": {"change_in_formation_energy_meV": [56, 0, -61], "mean_distance_from_Mg_to_its_6_nearest_O_Å": [2.11, 2.125, 2.14], "mean_distance_from_H_to_its_4_nearest_Sc_Å": [2.121, 2.131, 2.142]}, "(0/-2)_between_different_centres_above_the_valence_band_eV": [4.203, 4.174, 4.146]}, "biaxial_strain_on_(0 0 1)_unless_another_is_named": {"strain_%": [-2.0, -1.0, 0.0, 1.0, 2.0], "stress_GPa": [-6.55, -3.17, 0.0, 2.97, 5.76], "volume_change_per_unit_strain": 1.13, "band_gap_eV": [5.673, 5.697, 5.712, 5.649, 5.582], "rise_of_the_valence_top_beyond_its_mean_slope_meV": [67, 31, 0, 46, 92], "charge_0": {"plane": ["(0 0 1)", "(0 0 1)", null, "(1 0 0)", "(1 0 0)"], "change_in_formation_energy_meV": [-102, -48, 0, -31, -65], "mean_distance_from_Mg_to_its_1_nearest_H_Å": [2.01, 2.02, 2.031, 2.041, 2.052], "mean_distance_from_H_to_its_1_nearest_O_Å": [1.016, 1.009, 1.003, 1.003, 1.002]}, "charge_-2": {"plane": ["(1 0 0)", "(1 0 0)", null, "(0 1 0)", "(0 1 0)"], "change_in_formation_energy_meV": [-53, -22, 0, -141, -282], "mean_distance_from_Mg_to_its_6_nearest_O_Å": [2.106, 2.115, 2.125, 2.138, 2.152], "mean_distance_from_H_to_its_4_nearest_Sc_Å": [2.116, 2.124, 2.131, 2.139, 2.147]}, "(0/-2)_between_different_centres_above_the_valence_band_eV": [4.199, 4.187, 4.174, 4.119, 4.066]}, "uniaxial_stress_along_[1 1 0]_unless_another_is_named": {"strain_%": [-1.0, 0.0, 1.0], "stress_GPa": [-2.39, 0.0, 2.29], "volume_change_per_unit_strain": 0.43, "band_gap_eV": [5.704, 5.712, 5.688], "rise_of_the_valence_top_beyond_its_mean_slope_meV": [15, 0, 18], "charge_0": {"direction": ["[1 -1 0]", null, "[0 1 -1]"], "change_in_formation_energy_meV": [-38, 0, -19], "mean_distance_from_Mg_to_its_1_nearest_H_Å": [2.021, 2.031, 2.04], "mean_distance_from_H_to_its_1_nearest_O_Å": [1.007, 1.003, 1.002]}, "charge_-2": {"direction": ["[0 1 -1]", null, "[0 1 1]"], "change_in_formation_energy_meV": [-34, 0, -67], "mean_distance_from_Mg_to_its_6_nearest_O_Å": [2.121, 2.125, 2.128], "mean_distance_from_H_to_its_4_nearest_Sc_Å": [2.128, 2.131, 2.133]}, "(0/-2)_between_different_centres_above_the_valence_band_eV": [4.176, 4.174, 4.15]}}, "run_times": ["HSE06 relaxation and search for lower states of the perfect supercell, in the DFT code (160 atoms): 33 s on one H200.", "HSE06 relaxation and search for lower states, in the DFT code, 2 runs (161 atoms): 36 to 37 s each on one H100.", "HSE06 relaxations and searches for lower states under strain of the perfect supercell, in the DFT code, 7 runs (160 atoms): 65 to 115 s each on one H200.", "HSE06 relaxations and searches for lower states under strain, in the DFT code, 2 runs (161 atoms): 230 to 257 s each on one H100.", "DD-r²SCAN relaxation and search for lower states of the perfect supercell, in the DFT code (160 atoms): 51 s on one H200.", "DD-r²SCAN relaxation and search for lower states, in the DFT code, 2 runs (161 atoms): 59 to 60 s each on one H100.", "r²SCAN relaxation and search for lower states of the perfect supercell, in the DFT code (160 atoms): 311 s on 8 vCPUs (AMD EPYC).", "r²SCAN relaxation and search for lower states, in the DFT code, 2 runs (161 atoms): 360 to 410 s each on 8 vCPUs (AMD EPYC 9755)."]}